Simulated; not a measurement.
{"title": "Diffusion of Sn through Ti₂AlC, as an interstitial", "series": ["Guests in Ti₂AlC, between the sites", "Sn in conducting carbides, between the sites"], "method": "Plane-wave PAW DFT in our DFT code, in a neutral periodic cell of the ideal crystal, of fixed size, at 0 K, with no zero-point energy or spin–orbit coupling. The learned potential PET-OMat-S 1.0 proposed starting structures, and gives none of the values. r²SCAN relaxed them with quicker settings: a 2×2×2 k-mesh, a smearing of 0.2 eV, coarser grids, larger cores for a host's late metals, and plane waves that fade out around 390 eV. r²SCAN's energies are single points at those structures, on a 6×6×5 mesh (interpolated from a coarser one) with that cutoff at 390 eV and a search for lower electronic and magnetic states, and are extrapolated from a smearing of 0.1 eV to none. PBEsol, RPBE and optB86b-vdW gave single points on the coarse mesh, with spin only where r²SCAN has moments and with those structures stretched to each one's own lattice, and take r²SCAN's correction for the mesh.", "search": "The potential found 22 forms and tried 86 paths between them. r²SCAN then made 23 relaxations, screened the saddles that could matter by single points, and made 16 climbing-image elastic bands, from bent starts. No saddle's vibrations were calculated. The search lets the guest push out a host atom that stays near, but adds no other defect to the ideal crystal. This is diffusion through the perfect lattice, while in a real film grain boundaries are often much faster.", "definitions": "The migration barrier is the highest saddle of the lowest path found on which the guest can travel without end, over the defect's lowest form. The highest saddle over the guest's own element is the solution energy plus the barrier. The guest comes from white (β) Sn. The host's formation energy takes its carbon from diamond. A relaxation volume is by how much the defect would swell the crystal at a fixed shape (which the bulk modulus also assumes), and directions are on the conventional cell's three axes.", "known_errors": "Interstitials' barriers in compounds haven't been checked against measurements. In tests, a final mesh 1.6 times as dense moved 9 barriers by 0.01 eV on average (0.4% of their size, and 0.03 eV at most), and 21 vacancies' formation energies by 0.03 eV on average (1.4% of their size, and 0.13 eV at most). Cells of twice the size moved 14 barriers by 0.09 eV on average (3.0% of their size, and 0.39 eV at most), and 12 vacancies' formation energies by 0.07 eV on average (2.3% of their size, and 0.29 eV at most). VASP in our DFT code's place moved 7 barriers by 0.01 eV on average (0.3% of their size, and 0.02 eV at most), and 4 vacancies' formation energies by 0.01 eV on average (0.3% of their size, and 0.02 eV at most). The search can miss a lower path or form. Of 53 routes that a test searched again, twice as hard and with other potentials, 4 ended with a saddle or a resting form over 0.1 eV lower, and 2 with one that much higher, by up to 23% of the barrier. ", "host": {"name": "Ti₂AlC", "structure": "layered MAX phase", "space_group": "P6_3/mmc (194)", "r²SCAN lattice constants, Å": [3.055, 3.055, 13.717], "r²SCAN bulk modulus, GPa": 147, "supercell": "128 sites, at least 12.22 Å from their images", "formation energy, eV per atom": {"r²SCAN": -0.83, "PBEsol": -0.77, "RPBE": -0.74, "optB86b-vdW": -0.77}, "r²SCAN mean Bader charges, e": {"Ti": 1.45, "Al": -0.82, "C": -2.07}}, "values": {"migration barrier, eV": {"r²SCAN": 1.13, "PBEsol": 1.12, "RPBE": 1.1, "optB86b-vdW": 1.13}, "solution energy, eV": {"r²SCAN": 0.23, "PBEsol": 0.22, "RPBE": 0.41, "optB86b-vdW": 0.25}, "highest saddle over the guest's own element, eV": {"r²SCAN": 1.36, "PBEsol": 1.33, "RPBE": 1.52, "optB86b-vdW": 1.38}, "directions": "That barrier is for travel within the (0 0 1) plane or any equivalent.", "migration barrier in all three dimensions (an upper bound), eV": {"r²SCAN": 9.9, "PBEsol": 9.57, "RPBE": 9.17, "optB86b-vdW": 9.41}, "agreement": "r²SCAN, PBEsol, RPBE and optB86b-vdW put the migration barrier from 1.10 to 1.13 eV, a spread of 3% of r²SCAN's value."}, "rates": {"about": "Each is log₁₀ of a rate in s⁻¹, as ν exp(−E/kT) with that functional's energy. ν is 2.8 THz, the frequency in a sine-shaped well of the limiting hop's r²SCAN height, length and mass. That leaves out the entropy and the number of equivalent hops, which can add two or more decades, and an error of 0.1 eV is 0.75 decades at 400 °C.", "one interstitial's passages over the highest saddle": {"100 °C": {"r²SCAN": -2.8, "PBEsol": -2.6, "RPBE": -2.5, "optB86b-vdW": -2.8}, "400 °C": {"r²SCAN": 4.0, "PBEsol": 4.1, "RPBE": 4.2, "optB86b-vdW": 4.0}, "800 °C": {"r²SCAN": 7.1, "PBEsol": 7.2, "RPBE": 7.3, "optB86b-vdW": 7.2}}}, "the lowest form, in r²SCAN": {"form": "The guest is on a site of Al, 0.03 Å from its centre. Empty or shared site: Al (3.0 Å from the guest). An atom of Al (3.4 Å from the guest) lies off the sites, 2.38 Å from an atom of Al. An atom of Al (3.8 Å from the guest) lies off the sites, 2.38 Å from an atom of Al.", "guest's nearest atoms' distances, Å": {"Ti": [2.89, 2.89, 2.89, 2.89, 2.92, 2.92], "Al": [3.09, 3.11, 3.12, 3.18, 3.32, 3.35]}, "guest's moment, μB": 0.0, "relaxation volume, Å³": 15.2, "atoms around the guest (x y z from it, Å)": "Ti 0.04 -1.77 2.28; Ti 0.04 -1.77 -2.28; Ti -1.53 0.89 2.29; Ti -1.53 0.89 -2.29; Ti 1.57 0.89 -2.30; Ti 1.57 0.89 2.30; Al 1.56 2.66 0.00; Al -3.11 -0.03 0.00; Al -1.52 2.72 0.00; Al 3.18 0.04 0.00; Al 2.12 -2.55 0.00; Al -0.12 -3.35 0.00"}, "the highest saddle, in r²SCAN": {"on a hop in which": "an atom of Al moves 2.33 Å, an atom of Al moves 1.88 Å, the guest moves 1.78 Å, an atom of Al moves 1.12 Å, an atom of Al moves 1.01 Å and an atom of Al moves 1.0 Å", "guest's nearest atoms' distances, Å": {"Al": [2.52, 2.52, 2.64], "Ti": [2.8, 2.8, 2.83, 2.83, 3.12, 3.12]}, "guest's moment, μB": 0.0, "relaxation volume, Å³": 18.4, "atoms around the guest (x y z from it, Å)": "Al 2.51 -0.04 0.00; Al -2.19 -1.24 0.00; Al -0.75 2.53 0.00; Ti -0.36 -1.55 2.31; Ti -0.36 -1.55 -2.31; Ti 1.21 1.17 2.27; Ti 1.21 1.17 -2.27; Ti -1.86 1.11 2.24; Ti -1.86 1.11 -2.24; Al -0.26 -3.39 0.00; C -0.32 0.25 3.42; C -0.32 0.25 -3.42"}, "path": {"about": "Energies here are r²SCAN's with the quicker settings, over form A, which is the lowest with the final ones. These hops can be repeated without end, and each round advances the guest by 2.65 Å along [1 -1 0] on average.", "forms": {"A": {"energy, eV": 0.0, "form": "The guest is on a site of Al, 0.03 Å from its centre. Empty or shared site: Al (3.0 Å from the guest). An atom of Al (3.4 Å from the guest) lies off the sites, 2.38 Å from an atom of Al. An atom of Al (3.8 Å from the guest) lies off the sites, 2.38 Å from an atom of Al."}, "B": {"energy, eV": 1.03, "form": "The guest lies off the sites, 1.75 Å from the nearest. Empty or shared sites: Al (1.8 Å from the guest), Al (1.8 Å from the guest), Al (1.8 Å from the guest). An atom of Al (2.6 Å from the guest) lies off the sites, 2.53 Å from an atom of Al. An atom of Al (2.6 Å from the guest) lies off the sites, 2.52 Å from an atom of Al. An atom of Al (2.6 Å from the guest) lies off the sites, 2.53 Å from an atom of Al."}}, "hops": [{"from": "B", "to": "A", "in which": "an atom of Al moves 2.33 Å, an atom of Al moves 1.88 Å, the guest moves 1.78 Å, an atom of Al moves 1.12 Å, an atom of Al moves 1.01 Å and an atom of Al moves 1.0 Å", "top, eV": 1.11}, {"from": "A", "to": "A", "in which": "an atom of Al moves 2.33 Å, an atom of Al moves 1.8 Å, an atom of Al moves 1.8 Å, an atom of Al moves 1.01 Å and an atom of Al moves 1.01 Å", "top, eV": 0.59}, {"from": "A", "to": "B", "in which": "an atom of Al moves 2.33 Å, an atom of Al moves 1.88 Å, the guest moves 1.78 Å, an atom of Al moves 1.12 Å, an atom of Al moves 1.01 Å and an atom of Al moves 1.0 Å", "top, eV": 1.11}]}, "run_times": ["r²SCAN relaxation of the perfect supercell, in our DFT code (128 atoms): 74 s on 16 vCPUs (AMD EPYC).", "r²SCAN single points at the full cutoff, on the fine mesh with a search for lower electronic states, and on the coarse mesh, in our DFT code (128 atoms): 352 s on 32 vCPUs (AMD EPYC).", "single points in PBEsol, RPBE, optB86b-vdW, in our DFT code (128 atoms): 175 s on 8 vCPUs (AMD EPYC).", "relaxations of a reference crystal or molecule in each functional, in our DFT code, 10 runs (1 to 8 atoms): 4 to 49 s each on 8 vCPUs (AMD EPYC, Intel Xeon).", "a search for forms and paths with the learned potential PET-OMat-S 1.0, which only proposes structures, 2 runs (129 atoms): 2,133 to 2,704 s each on 8 vCPUs (AMD EPYC).", "a stretch of the search for the lowest path, which is many r²SCAN relaxations and elastic bands, in our DFT code (129 atoms): 465 s on one H100.", "r²SCAN single points at the full cutoff, on the fine mesh with a search for lower electronic states, and on the coarse mesh, in our DFT code, 4 runs (129 atoms): 33 to 43 s each on one H100.", "single points in PBEsol, RPBE, optB86b-vdW, in our DFT code (129 atoms): 48 s on one H100."]}